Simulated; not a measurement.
{"reaction": "ZrF4 + CH3OH → Zr(CH3O)F3 + HF", "what": "Protolysis in the gas: the CH3O of CH3OH takes the place of F on Zr, and that leaves with its H.", "about": "One reaction of two uncharged molecules in the gas. The first is a precursor for atomic layer or chemical vapour deposition, a fragment of one or the product of its earlier exchanges, and the other a co-reactant, etchant, by-product or radical that it may meet. Such reactions run where doses overlap, and are only analogues of those on a surface. The reaction was listed by rule, so the same pair may react faster in another way, and its molecules may never have been made. Each is taken as a monomer, though some, such as BH3 and many of Al's, dimerise. Formulas show which atoms are joined, and no multiple bonds.", "method": {"program": "PySCF 2.15.1, in Gaussian basis sets with density fitting. Elements beyond Kr have scalar-relativistic core potentials, and lighter ones no relativity.", "search": "The learned potential OrbMol-v2 searched each molecule's shapes, conformers and spins. It sought the path from random guesses with the bonds half made, and by drawing the free molecules together, and followed each saddle down on both sides. Isomers of one complex are taken to interconvert freely.", "structures": "The lowest few forms of each molecule and the lowest path's saddles were relaxed in ωB97X-D3(BJ), in def2-TZVP with def2-SVP on C and H. So were that path's intermediates, and the reactants' complex and the deepest one where the potential binds them by over 34 kJ/mol, in one whole spin. That functional also gave the harmonic vibrations (by finite differences), the dipoles, the Mayer bond orders and the Hirshfeld charges, whose free atoms are spherical, spin-restricted Hartree–Fock ones.", "energies": "Single points on those structures in def2-TZVPD, with no counterpoise correction. ωB97M-V is the main method, and each molecule has the spin that is lowest in it. Open shells are unrestricted, and so is a singlet saddle, pair's complex or molecule with a partly filled d shell, where ωB97X-D3(BJ) finds that lower. Those states were tested for stability only in that functional, from which the others start. The d⁰ molecules of Cr, Ru and Os were tested too, unless a doubt says otherwise, but are taken as open shells only where all four functionals prefer that by 8 kJ/mol or more, since exact exchange favours it. Other singlet molecules are restricted and untested. r²SCAN has no exact exchange, and usually puts barriers too low. Spin–orbit coupling is left out, but for the levels of free O, OH and halogen atoms, which are from separate first-order PBE0 runs in our DFT code.", "CCSD(T)": "On restricted Hartree–Fock orbitals with a frozen core, in def2-TZVPP, plus MP2's change on going to def2-QZVPP. It isn't extrapolated to a complete basis. Transition metals' outer s and p shells, and the d shells of Ga to Br and In to I, are correlated in these valence bases with no counterpoise correction, which overbinds their saddles and complexes (by up to 26 kJ/mol, or 39%, in a few tests in MP2).", "thermal_terms": "Ideal gases at 1 bar, of rigid rotors with unscaled harmonic vibrations, each in one conformer. The entropy of modes under about 100 cm⁻¹ is damped by Grimme's formula. All the methods share these terms.", "rates": "Transition-state theory from the free reactants over each saddle, with Eckart's tunnelling. That is in series with their meeting, as hard spheres 5 Å across, and with the products' parting, by detailed balance with such a meeting (or for a single product, with its falling apart at kT/h). They're forward rates, in the limit of high pressure, with any complex in a steady state. An error of 10 kJ/mol changes one eightfold at 300 °C. The shared entropies' error can be tenfold too, and isn't in the spread."}, "known_errors": ["Against measurements on small molecules, ωB97M-V missed three of our five marks. Its reaction enthalpies are off by 7 kJ/mol on average (8%) in 27 cases with no transition metal, which passed, and by 20 (24%) in 14 with one, which missed. Its 16 rates of abstraction are off threefold on average, which passed. Its 12 other rates are off twentyfold, and their changes between like cases by 106%, which missed. The worst are its only two of transition metals: Ti(NMe2)4 with NH3 is ten million times too slow, for no known reason, and Fe(CO)4 with H2, which changes spin, 20,000 times too fast. Its 20 activation energies are off by 7 kJ/mol (42%), which missed. In that order CCSD(T), which lacks that Ti case, is off by 6%, 16%, elevenfold, eightfold and 21%. Four more cases have no calculated rate. Nearly all the rates are of silanes and germanes, and none is of Mo, W, Ru, Rh or Ir, nor of an exchange between centres, a silylation, an addition to an oxo or a transfer of O.", "In 47 random cases with a rate, most of them small, a separate search from other random starts gave one over ten times higher in 1 (2%), by 300,000 times, and over ten times lower in 2.", "DFT refines only the potential's lowest saddle for a stage, unless that fails. "], "molecules": {"ZrF4": {"spin": "singlet", "reacting_bonds": ["Zr–F 1.90 Å, order 0.92"], "charges_e": ["Zr +1.06"], "dipole_D": 0.01, "symmetry_number": 12}, "CH3OH": {"spin": "singlet", "reacting_bonds": ["H–O 0.96 Å, order 0.98"], "dipole_D": 1.78, "symmetry_number": 1}, "Zr(CH3O)F3": {"spin": "singlet", "reacting_bonds": ["Zr–O 1.89 Å, order 0.96"], "charges_e": ["Zr +0.99"], "dipole_D": 3.12, "symmetry_number": 3}, "HF": {"spin": "singlet", "reacting_bonds": ["H–F 0.93 Å, order 0.97"], "dipole_D": 1.9, "symmetry_number": 1}}, "reaction_enthalpy_at_298_K_kJ_mol": {"ωB97M-V": 29.2, "PW6B95-D3(BJ)": 26.1, "PBE0-D3(BJ)": 27.2, "r²SCAN-D4": 32.4, "CCSD(T)": 22.3, "range": "10.1 kJ/mol, 37% of their mean size", "signs": "agree"}, "of_which_zero_point_kJ_mol": -6.6, "reaction_entropy_at_298_K_J_mol_K": -1.7, "ωB97M-V_reaction_free_energy_at_1_bar_kJ_mol": {"100 °C": 30.5, "200 °C": 31.6, "300 °C": 32.7, "400 °C": 33.9}, "paths": [{"whole_spin": "singlet", "tries": 192, "path": "The lowest found. A lower one may exist.", "stages": [{"saddle_between": "the reactants' complex and the products' complex, by descents in DFT", "imaginary_mode_cm-1": "203i", "enthalpy_over_the_free_reactants_at_298_K_kJ_mol": {"ωB97M-V": -6.1, "PW6B95-D3(BJ)": -1.9, "PBE0-D3(BJ)": -6.1, "r²SCAN-D4": -11.8, "CCSD(T)": -11.0, "range": "9.9 kJ/mol, of values near zero", "signs": "too near zero to tell"}, "of_which_zero_point_kJ_mol": -2.3, "entropy_at_298_K_J_mol_K": -147.7, "parting": ["Zr–F 2.29 Å, order 0.34", "H–O 1.34 Å, order 0.29"], "forming": ["Zr–O 2.04 Å, order 0.65", "H–F 1.06 Å, order 0.63"], "charge_on_the_first_reactants_atoms_e": -0.06, "structure_Å": "Zr 0.00 0.00 0.00; F 1.04 1.03 1.22; F -1.70 -0.34 -1.50; F -0.65 -1.43 1.08; F 1.27 -0.53 -1.31; C -1.44 2.94 -0.12; H -0.68 3.27 0.61; H -1.35 3.55 -1.03; H -2.44 3.08 0.31; O -1.24 1.57 -0.43; H -1.82 0.68 -1.22"}], "lowest_complexes_found": [{"what": "the reactants' complex", "enthalpy_over_the_free_reactants_at_298_K_kJ_mol": {"ωB97M-V": -82.1, "PW6B95-D3(BJ)": -76.5, "PBE0-D3(BJ)": -74.6, "r²SCAN-D4": -80.0, "range": "7.5 kJ/mol, 10% of their mean size", "signs": "agree"}, "entropy_at_298_K_J_mol_K": -131.3, "parting": ["Zr–F 1.93 Å, order 0.84", "H–O 0.97 Å, order 0.95"], "forming": ["Zr–O 2.34 Å, order 0.26", "H–F 2.53 Å, order 0.00"], "charge_on_the_first_reactants_atoms_e": -0.25}]}], "rates": {"°C": [100, 200, 300, 400], "log10_rate_constant_cm3_per_molecule_and_s": {"ωB97M-V": [-13.8, -13.6, -13.5, -13.5], "PW6B95-D3(BJ)": [-14.0, -14.0, -13.9, -13.9], "PBE0-D3(BJ)": [-13.6, -13.5, -13.5, -13.5], "r²SCAN-D4": [-14.0, -13.3, -13.1, -13.1], "CCSD(T)": [-12.9, -13.0, -13.1, -13.2], "range": [1.1, 1.0, 0.8, 0.8]}, "ωB97M-V_log10_chance_per_collision": [-4.4, -4.2, -4.3, -4.3], "ωB97M-V_limited_at_300_°C_by": "a saddle", "ωB97M-V_tunnelling_factor_at_the_highest_saddle": [1.0, 1.0, 1.0, 1.0]}, "doubts": ["Some of these results are doubtful; see the notes after them."], "notes_on_the_results": {"doubts": ["Its highest saddle lies below the free reactants in electronic energy, where transition-state theory overstates the rate. No barrier was sought on the way into the complex before it."]}, "run_times": ["search over shapes, conformers and spins, with the learned potential OrbMol-v2, 4 runs (2 to 9 atoms): 12 to 23 s each on 4 vCPUs (AMD EPYC).", "ωB97X-D3(BJ) relaxations and vibrations, and single points in four functionals, in PySCF, 2 runs (5 to 9 atoms): 78 to 169 s each on 8 vCPUs (AMD EPYC).", "ωB97X-D3(BJ) relaxations and vibrations, and single points in four functionals, in PySCF, 2 runs (2 to 6 atoms): 10 to 31 s each on 4 vCPUs (AMD EPYC).", "search for a reaction's path, with the learned potential OrbMol-v2, 2 runs (11 atoms): 201 to 351 s each on 16 vCPUs (AMD EPYC).", "ωB97X-D3(BJ) saddle search and vibrations, and single points in four functionals, in PySCF (11 atoms): 988 s on 8 vCPUs (AMD EPYC).", "ωB97X-D3(BJ) relaxation of a complex, its vibrations, and single points in four functionals, in PySCF (11 atoms): 535 s on 8 vCPUs (AMD EPYC).", "CCSD(T) in a triple-zeta basis, and MP2 in that and a quadruple-zeta one, in PySCF, 2 runs (9 to 11 atoms): 545 to 1,613 s each on 16 vCPUs (AMD EPYC).", "CCSD(T) in a triple-zeta basis, and MP2 in that and a quadruple-zeta one, in PySCF (5 atoms): 151 s on 8 vCPUs (AMD EPYC).", "CCSD(T) in a triple-zeta basis, and MP2 in that and a quadruple-zeta one, in PySCF, 2 runs (2 to 6 atoms): 4 to 21 s each on 4 vCPUs (AMD EPYC)."]}